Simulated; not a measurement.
{"reaction": "MoI4 + SiH2Cl2 → MoH(SiHCl2)I4", "what": "Oxidative addition in the gas: the metal inserts into the Si–H bond of SiH2Cl2.", "about": "One reaction of two uncharged molecules in the gas. The first is a precursor for atomic layer or chemical vapour deposition, a fragment of one or the product of its earlier exchanges, and the other a co-reactant, etchant, by-product or radical that it may meet. Such reactions run where doses overlap, and are only analogues of those on a surface. The reaction was listed by rule, so the same pair may react faster in another way, and its molecules may never have been made. Each is taken as a monomer, though some, such as BH3 and many of Al's, dimerise. Formulas show which atoms are joined, and no multiple bonds.", "method": {"program": "PySCF 2.15.1, in Gaussian basis sets with density fitting. Elements beyond Kr have scalar-relativistic core potentials, and lighter ones no relativity.", "search": "The learned potential OrbMol-v2 searched each molecule's shapes, conformers and spins. It sought the path from random guesses with the bonds half made, and by drawing the free molecules together, and followed each saddle down on both sides. Isomers of one complex are taken to interconvert freely.", "structures": "The lowest few forms of each molecule and the lowest path's saddles were relaxed in ωB97X-D3(BJ), in def2-TZVP with def2-SVP on C and H. So were that path's intermediates, and the reactants' complex and the deepest one where the potential binds them by over 34 kJ/mol, in one whole spin. That functional also gave the harmonic vibrations (by finite differences), the dipoles, the Mayer bond orders and the Hirshfeld charges, whose free atoms are spherical, spin-restricted Hartree–Fock ones."}, "no_result": "No minimum was found in which MoH(SiHCl2)I4 stays as it's written. In ωB97X-D3(BJ) the lowest of its 2 starts relaxed to a form in which a new Si–I bond has formed. So no path was sought.", "run_times": ["search over shapes, conformers and spins, with the learned potential OrbMol-v2, 3 runs (5 to 10 atoms): 13 to 30 s each on 4 vCPUs (AMD EPYC, Intel Xeon).", "ωB97X-D3(BJ) relaxations and vibrations, and single points in four functionals, in PySCF, 2 runs (5 to 10 atoms): 1,689 to 7,653 s each on 16 vCPUs (AMD EPYC).", "ωB97X-D3(BJ) relaxations and vibrations, and single points in four functionals, in PySCF (5 atoms): 66 s on 4 vCPUs (AMD EPYC)."]}